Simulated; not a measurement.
{"solid": "Ta2N", "about": "A crystal that was tested as a rival to conductors in their atomic layer deposition. It may be unstable, or no solid at these temperatures. It was relaxed from a database's structure, with no shaking. No other forms were searched, so this needn't be the lowest or the usual one.", "method": "Plane-wave PAW DFT, with no Hubbard U or spin–orbit coupling. rev-vdW-DF2 made the structures, and the other functionals are single points on those. Each energy had a search for lower electronic states, and is extrapolated to no smearing. optB88-vdW is close kin to rev-vdW-DF2, so their agreement shows little, and RPBE has no dispersion, which leaves layered and molecular crystals strained or unbound. Every functional's thermal terms come from rev-vdW-DF2's harmonic phonons (by phonopy), at a fixed volume, with no electronic, magnetic or configurational entropy. Melting, sublimation and other changes of phase are ignored.", "lab_check": "This sort of solid hasn't been checked against measurements here.", "formation_in_eV_an_atom": {"from": "solid Ta and N₂ as an ideal gas at 1 bar", "static_energy": {"rev-vdW-DF2": -1.013, "r²SCAN+rVV10": -1.082, "optB88-vdW": -1.005, "RPBE": -0.786}, "agreement_on_that": "The methods agree on the sign, and range over 0.30 eV an atom, or 30% of their mean.", "enthalpy_at_298_K": {"rev-vdW-DF2": -1.01, "r²SCAN+rVV10": -1.08, "optB88-vdW": -1.003, "RPBE": -0.783}, "free_energy_at_200_°C": {"rev-vdW-DF2": -0.841, "r²SCAN+rVV10": -0.911, "optB88-vdW": -0.834, "RPBE": -0.614}, "free_energy_at_300_°C": {"rev-vdW-DF2": -0.806, "r²SCAN+rVV10": -0.875, "optB88-vdW": -0.799, "RPBE": -0.579}, "free_energy_at_400_°C": {"rev-vdW-DF2": -0.771, "r²SCAN+rVV10": -0.84, "optB88-vdW": -0.764, "RPBE": -0.544}}, "in_rev-vdW-DF2": {"space_group": "P-31m (162)", "volume_in_Å³_an_atom": 13.32, "shortest_distances_in_Å": {"N–N": 3.056, "N–Ta": 2.144, "Ta–Ta": 3.01}, "structure": {"cell": {"a_Å": 5.294, "b_Å": 5.294, "c_Å": 4.941, "alpha": 90.0, "beta": 90.0, "gamma": 120.0}, "fractional_positions": "Ta 0.6669 0.6669 0.7532; Ta 0.0000 0.3331 0.7532; Ta 0.3331 0.0000 0.7532; Ta 0.3331 0.3331 0.2468; Ta 0.0000 0.6669 0.2468; Ta 0.6669 0.0000 0.2468; N 0.6667 0.3333 0.5000; N 0.3333 0.6667 0.5000; N 0.0000 0.0000 0.0000"}, "phonons": {"atoms_in_the_supercell": 54, "highest_in_cm⁻¹_with_no_LO–TO_splitting": 625, "zero_point_energy_in_eV_an_atom": 0.055, "entropy_at_298_K_in_J/K_a_mole_of_formula_units": 75.7}}, "run_times": ["rev-vdW-DF2 relaxation of a crystal (9 atoms): 10 s on 16 vCPUs (AMD EPYC).", "rev-vdW-DF2 single point, with a search for lower electronic states (9 atoms): 20 s on 16 vCPUs (AMD EPYC).", "r²SCAN+rVV10 single point, with a search for lower electronic states (9 atoms): 32 s on 16 vCPUs (AMD EPYC).", "optB88-vdW single point, with a search for lower electronic states (9 atoms): 37 s on 16 vCPUs (AMD EPYC).", "RPBE single point, with a search for lower electronic states (9 atoms): 21 s on 16 vCPUs (AMD EPYC).", "rev-vdW-DF2 forces for phonopy's finite displacements, in the DFT code (54 atoms): 209 s on 16 vCPUs (AMD EPYC)."]}